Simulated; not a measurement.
{"title": "Ordered monolayers of R–COOH (R = 11-aminoundecyl) on bare AlN(10-10)", "method": "Plane-wave PAW DFT in VASP 6.6.1, at 0 K with no vibrations. rev-vdW-DF2 relaxed the structures, and r²SCAN+rVV10, optB88-vdW and BEEF-vdW are single points on those. The three vdW-DFs use VASP's recommended PAW datasets at 500 eV, and r²SCAN+rVV10 harder ones at 600 eV. The single points have real-space projectors, a dipole correction and on a metal a finer mesh of k-points than the relaxations. Smearing is Gaussian, of 0.15 eV on a metal and otherwise 0.03, and energies are extrapolated to none. At each density, rigid molecules with extended chains were packed from random starts, the learned potential PET-MAD-S with D3 relaxed and varied the best of those, and DFT relaxed the lowest few. The free molecule is the lowest of up to four conformers, with its chain extended. A second search on the potential began from the lowest arrangements of the heads and their protons that it had found with ethyl tails.", "known_errors": "This kind of calculation missed our marks against measured monolayers, each of which was compared at its measured density, or else at the one with the lowest energy per molecule. For 33 layers the change of work function was off by 0.5 to 0.6 eV (69 to 87%, by the functional), mostly too negative, which is about as poor as guessing one value. Only 8 of those were measured from a clean face, and there rev-vdW-DF2 was off by 0.4 eV (56%). The tilts of 22 were off by 23° (109%), mostly too large. The thicknesses of 13 were off by 18%, and the densities of 18 by 19%, both mostly too small. The energies are unchecked. A second, harder search of 55 random layers found a packing over 0.1 eV lower for 3 of them, by up to 0.3 eV (16%). It moved their changes of work function, which depend strongly on the packing, by about 0.14 eV (12%) on average, and by up to 1.6 eV. Finer k-points moved 16 layers' energies by at most 0.02 eV (0.3% on average). The layer is a perfect crystal with at most three molecules in its cell, on a flat face. So small a cell can space the heads unevenly, which overstates a layer's crowding. A real layer has disordered chains, domains and pinholes, and may rebuild the face, as thiolates do on Cu, Ag and Au by binding adatoms. The search started from the stated form of the head, with acidic protons free to move, so another form may be lower. No barrier to forming the layer, or to its falling apart, was calculated. The energies leave out the entropy that a gas loses on binding, and any solvent, so they don't by themselves say which density forms. ", "face": {"name": "bare AlN(10-10)", "made": "The slab was cut from the bulk crystal, with 4 bilayers and a bare, relaxed back. The lowest 2 are held. It keeps the lattice constants of r²SCAN+rVV10, and was relaxed again in each layer's own cell."}, "molecule": {"formula": "C₁₂H₂₅NO₂", "smiles": "OC(=O)CCCCCCCCCCCN", "R": "11-aminoundecyl"}, "equation": "R–COOH → RCOO* + H*", "notation": "* marks what is on the face, and a negative energy is downhill from the clean face and the gas. The H* is on one of the face's anions. A tilt is from the face's normal, and the thickness runs from the clean face's highest atom to each molecule's highest, both other than H, and is averaged over the cell's molecules. The change of work function is that of the vacuum level over the face, against that under the slab. It leaves out band bending.", "layers": [{"molecules_per_nm²": 4.32, "area_per_molecule_Å²": 23.2, "molecules_in_the_cell": 2, "k_points": "2×3", "energy_of_the_equation_per_molecule_eV": {"rev-vdW-DF2": -4.85, "r²SCAN+rVV10": -5.11, "optB88-vdW": -5.4, "BEEF-vdW": -4.52}, "energy_per_area_in_rev-vdW-DF2_eV_per_nm²": -20.9, "change_of_work_function_eV": {"rev-vdW-DF2": -0.95, "r²SCAN+rVV10": -0.94, "optB88-vdW": -0.94, "BEEF-vdW": -0.8}, "tilt_of_each_tail_degrees": [42, 42], "thickness_Å": 14.2, "gauche_bonds_within_the_cell's_tails": 0, "each_molecule's_bonds_to_the_face_Å": ["O–Al 1.80", "O–Al 1.84, O–Al 1.89"], "packings_relaxed_with_the_potential": 480, "DFT's_other_packings_above_it_eV_per_molecule": [0.05, 0.19]}, {"molecules_per_nm²": 3.24, "area_per_molecule_Å²": 30.9, "molecules_in_the_cell": 1, "k_points": "3×3", "energy_of_the_equation_per_molecule_eV": {"rev-vdW-DF2": -5.43, "r²SCAN+rVV10": -5.72, "optB88-vdW": -5.94, "BEEF-vdW": -5.1}, "energy_per_area_in_rev-vdW-DF2_eV_per_nm²": -17.6, "change_of_work_function_eV": {"rev-vdW-DF2": -2.24, "r²SCAN+rVV10": -2.26, "optB88-vdW": -2.24, "BEEF-vdW": -2.12}, "tilt_of_each_tail_degrees": [53], "thickness_Å": 11.1, "gauche_bonds_within_the_cell's_tails": 0, "each_molecule's_bonds_to_the_face_Å": ["O–Al 1.85, O–Al 1.92"], "packings_relaxed_with_the_potential": 229, "DFT's_other_packings_above_it_eV_per_molecule": [0.01, 0.04]}, {"molecules_per_nm²": 2.59, "area_per_molecule_Å²": 38.6, "molecules_in_the_cell": 2, "k_points": "2×3", "energy_of_the_equation_per_molecule_eV": {"rev-vdW-DF2": -5.38, "r²SCAN+rVV10": -5.68, "optB88-vdW": -5.88, "BEEF-vdW": -5.09}, "energy_per_area_in_rev-vdW-DF2_eV_per_nm²": -13.9, "change_of_work_function_eV": {"rev-vdW-DF2": -1.41, "r²SCAN+rVV10": -1.43, "optB88-vdW": -1.42, "BEEF-vdW": -1.34}, "tilt_of_each_tail_degrees": [62, 63], "thickness_Å": 9.4, "gauche_bonds_within_the_cell's_tails": 0, "each_molecule's_bonds_to_the_face_Å": ["O–Al 1.87, O–Al 1.88", "O–Al 1.86, O–Al 1.91"], "packings_relaxed_with_the_potential": 478, "DFT's_other_packings_above_it_eV_per_molecule": [0.0, 0.07]}], "between_the_densities": {"molecules_per_nm²_with_the_lowest_energy_per_molecule": {"rev-vdW-DF2": 3.24, "r²SCAN+rVV10": 3.24, "optB88-vdW": 3.24, "BEEF-vdW": 3.24}, "one_density_is_within_0.05_eV_of_the_lowest_in_every_method": true, "energy_of_each_added_molecule_eV": {"from 2.59 to 3.24 per nm²": {"rev-vdW-DF2": -5.6, "r²SCAN+rVV10": -5.9, "optB88-vdW": -6.2, "BEEF-vdW": -5.1}, "from 3.24 to 4.32 per nm²": {"rev-vdW-DF2": -3.1, "r²SCAN+rVV10": -3.3, "optB88-vdW": -3.8, "BEEF-vdW": -2.8}}, "note": "An added molecule's energy is a small difference between two layers, which magnifies their errors several times."}, "structure_of_one_layer": {"molecules_per_nm²": 4.32, "cell_Å": [[-7.818, 1.462, 0.0], [-0.395, -5.849, 0.0], [0.0, 0.0, 48.0]], "atoms_Å": ["Al -1.43 -0.61 1.20 held", "N -2.65 -4.92 1.00 held", "Al -1.56 -3.67 1.76 held", "N -2.45 -2.00 1.84 held", "Al -0.40 -5.83 3.68 held", "N -1.29 -4.17 3.64 held", "Al -0.20 -2.92 4.51 held", "N -1.09 -1.24 4.53 held", "Al -6.85 -3.64 6.34", "N -7.75 -1.97 6.34", "Al -1.58 -3.65 7.25", "N -2.45 -1.96 7.24", "Al -7.84 1.48 9.04", "N -1.31 -4.18 9.08", "Al -0.20 -2.92 9.92", "N -3.83 -2.69 9.91", "Al -6.91 -3.54 1.20 held", "N -7.73 -1.99 1.00 held", "Al -6.64 -0.75 1.76 held", "N -7.53 0.93 1.84 held", "Al -5.49 -2.90 3.68 held", "N -6.37 -1.24 3.64 held", "Al -5.28 0.00 4.51 held", "N -6.57 -4.17 4.53 held", "Al -4.11 -2.18 6.35", "N -5.01 -0.51 6.33", "Al -6.64 -0.73 7.24", "N -7.55 0.95 7.25", "Al -5.43 -2.90 9.07", "N -6.37 -1.24 9.07", "Al -5.23 0.00 9.90", "N -1.09 -1.26 9.90", "Al -4.17 -2.07 1.20 held", "N -4.99 -0.53 1.00 held", "Al -3.90 0.72 1.76 held", "N -5.19 -3.46 1.84 held", "Al -2.75 -1.44 3.68 held", "N -3.64 0.22 3.64 held", "Al -2.94 -4.38 4.51 held", "N -3.83 -2.71 4.53 held", "Al -1.37 -0.72 6.34", "N -2.66 -4.89 6.33", "Al -4.31 -5.10 7.22", "N -5.22 -3.43 7.24", "Al -2.78 -1.48 9.06", "N -3.62 0.22 9.00", "Al -3.02 -4.31 9.92", "N -6.56 -4.20 9.89", "O -7.75 -2.07 11.59", "C -7.93 -1.49 12.76", "O -8.16 -0.28 12.89", "C -7.85 -2.46 13.93", "C -8.97 -2.24 14.95", "C -8.79 -1.03 15.86", "C -9.94 -0.86 16.84", "C -9.80 0.36 17.74", "C -10.97 0.54 18.71", "C -10.81 1.74 19.64", "C -11.98 1.93 20.60", "C -11.80 3.11 21.55", "C -12.98 3.33 22.49", "C -12.80 4.52 23.42", "N -14.02 4.76 24.20", "H -6.87 -2.31 14.41", "H -7.88 -3.48 13.53", "H -9.94 -2.16 14.41", "H -9.05 -3.15 15.57", "H -7.84 -1.13 16.42", "H -8.69 -0.12 15.24", "H -10.89 -0.80 16.28", "H -10.03 -1.77 17.47", "H -8.86 0.29 18.31", "H -9.71 1.27 17.11", "H -11.09 -0.38 19.31", "H -11.91 0.64 18.14", "H -9.87 1.63 20.22", "H -10.68 2.66 19.04", "H -12.91 2.05 20.03", "H -12.11 1.00 21.20", "H -10.87 2.98 22.14", "H -11.64 4.03 20.95", "H -13.14 2.41 23.10", "H -13.91 3.47 21.90", "H -11.89 4.38 24.03", "H -12.62 5.43 22.80", "H -14.23 3.94 24.78", "H -13.89 5.55 24.84", "O -4.74 -0.11 11.67", "C -3.60 0.13 12.22", "O -2.66 0.79 11.66", "C -3.38 -0.46 13.58", "C -4.56 -0.26 14.56", "C -4.50 1.07 15.33", "C -5.66 1.21 16.33", "C -5.52 2.42 17.26", "C -6.67 2.56 18.26", "C -6.51 3.74 19.21", "C -7.67 3.91 20.19", "C -7.50 5.10 21.14", "C -8.65 5.26 22.13", "C -8.48 6.46 23.05", "N -9.62 6.59 23.96", "H -2.43 -0.09 13.99", "H -3.25 -1.54 13.38", "H -5.51 -0.34 14.01", "H -4.55 -1.08 15.29", "H -3.54 1.13 15.87", "H -4.52 1.92 14.61", "H -6.62 1.26 15.78", "H -5.71 0.29 16.94", "H -4.56 2.34 17.81", "H -5.45 3.34 16.65", "H -6.76 1.62 18.85", "H -7.62 2.65 17.71", "H -5.56 3.63 19.78", "H -6.39 4.67 18.62", "H -8.61 4.03 19.62", "H -7.79 2.99 20.78", "H -6.55 4.98 21.70", "H -7.38 6.03 20.54", "H -8.74 4.35 22.74", "H -9.60 5.37 21.57", "H -7.57 6.32 23.66", "H -8.30 7.37 22.43", "H -9.51 7.42 24.56", "H -10.48 6.73 23.43", "H -6.72 -3.88 10.86", "H -1.19 -1.01 10.90"]}, "run_times": ["rev-vdW-DF2 relaxation of a molecule in VASP, with the learned potential PET-MAD-S choosing the steps, 4 runs (40 atoms): 413 to 710 s each on 32 vCPUs (AMD EPYC).", "single points of a molecule in VASP, in rev-vdW-DF2, optB88-vdW, BEEF-vdW (40 atoms): 403 s on 32 vCPUs (AMD EPYC).", "single points of a molecule in VASP, in r²SCAN+rVV10 (40 atoms): 437 s on 32 vCPUs (AMD EPYC).", "search over packings with the learned potential PET-MAD-S and D3, 12 runs (70 to 160 atoms): 572 to 2,070 s each on 32 vCPUs (AMD EPYC, Intel Xeon).", "rev-vdW-DF2 relaxation in VASP, with the learned potential PET-MAD-S choosing the steps, 12 runs (72 to 160 atoms): 292 to 4,094 s each on 32 vCPUs (AMD EPYC, Intel Xeon).", "rev-vdW-DF2 relaxation in VASP, with the learned potential PET-MAD-S choosing the steps, 6 runs (32 to 48 atoms): 266 to 654 s each on 16 vCPUs (AMD EPYC).", "single points in VASP, in rev-vdW-DF2, optB88-vdW, BEEF-vdW, 4 runs (72 to 160 atoms): 368 to 1,118 s each on 32 vCPUs (AMD EPYC).", "single points in VASP, in r²SCAN+rVV10, 6 runs (32 to 160 atoms): 357 to 1,769 s each on 32 vCPUs (AMD EPYC, Intel Xeon).", "single points in VASP, in rev-vdW-DF2, with spin, 3 runs (72 to 160 atoms): 231 to 1,160 s each on 32 vCPUs (AMD EPYC, Intel Xeon).", "single points in VASP, in rev-vdW-DF2, optB88-vdW, BEEF-vdW, 2 runs (32 to 48 atoms): 349 to 635 s each on 16 vCPUs (AMD EPYC).", "search over packings with the learned potential PET-MAD-S and D3, 6 runs (43 to 72 atoms): 218 to 473 s each on 16 vCPUs (AMD EPYC, Intel Xeon)."]}